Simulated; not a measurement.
{"formula": "LiSr3TcO6", "space_group": "R-3c", "property": "altermagnetism and spin splitting", "method": {"name": "r²SCAN", "program": "dft", "known_error": "Its classing of a given order agreed with a second analysis for all 137 antiferromagnets in our tests, so it is as sure as the calculated order and structure."}, "notes": ["These values belong to the calculated collinear order, which may well not be the real one, and another order would have others.", "The remaining notes are on the crystal's structure and ground state.", "r²SCAN can choose the wrong magnetic order, or give one to a crystal that really has none."], "caution": "The crystal's structure or ground state is in some doubt; see the notes after the results.", "values": {"is_altermagnet": false, "largest_spin_moment_within_a_sphere_μB": 1.07, "best_other_order_less_best_altermagnet_meV_per_magnetic_atom": -12}, "structure": {"cell": {"a": 9.673, "c": 11.095}, "sites": [["Li", "6a", 0, 0, 0.25], ["Sr", "18e", 0.3578, 0, 0.25], ["Tc", "6b", 0, 0, 0], ["O", "36f", 0.0216, 0.1739, 0.395]], "relaxed_in": "r²SCAN", "starting_structure": "a guess, made by putting other elements into another crystal's structure, and relaxing or resizing it with learned potentials"}, "ground_state": {"method": "r²SCAN", "program": "dft", "energy_above_hull_meV_per_atom": 0, "magnetic_order": "antiferromagnetic"}, "notes_on_the_results": {"notes": ["In the calculated order, spins are parallel out to 5.55 Å, and opposed in 2/3 of the Tc–Tc pairs at 5.88 Å and in 2/3 at 6.70 Å. The real crystal's pattern can be another.", "It isn't an altermagnet, since a translation takes one spin's atoms to the other's, which makes the two spins' bands the same at every k-point. Of the orders that were searched, the best altermagnet lies 12 meV per Tc higher. That compares the best order of each sort on the structure and k-points of the search's rougher runs, and so leaves out what each gains by relaxing.", "The remaining notes are on the crystal's structure and ground state.", "A distortion to a lower symmetry strains the crystal by up to 1.4% and shifts atoms by up to 0.08 Å, which is averaged out in the structure that is given.", "Without a U, the gap in r²SCAN of a compound with moments on an open d shell can be several times too narrow."]}}